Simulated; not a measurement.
{"subject": "Diffusion of Ag in place of Si, with one Si vacancy, along the (112)[1-10] symmetric tilt boundary of WSi2 (C11b)", "series": ["Vacancies, alone or with a guest, diffusing along the (112)[1-10] symmetric tilt boundary of WSi2 (C11b), in which the moving element changes", "Diffusion of Ag in place of Si, with one Si vacancy, along grain boundaries of WSi2 (C11b), in which the boundary changes"], "method": "Plane-wave PAW r²SCAN, at a cutoff of 420 eV, with no spin–orbit coupling, zero-point energy, tunnelling or entropy. The periodic cell has 168 sites and one defect, 9.1 Å from its images. Its size is fixed, as are the atoms at its second boundary, 14.1 Å away. The perfect crystal's cell has 81 sites, and meshes that are about as dense. A learned potential proposed the defect's forms and the hops between them, some of several atoms at once, within about 4.5 Å of the boundary. An optimiser of ours then relaxed on r²SCAN's forces the forms that might be lowest, and the forms and saddles of the lowest routes, aiming at 0.03 eV/Å, on 5 k-points and with a Gaussian smearing of 0.25 eV. Those runs had no spin. It passed by those of the host's hops that the potential, corrected by the case's DFT results, put about 0.3 eV or more under their route's top. Hops in which atoms pass from site to site in a ring round the cell, or that take an antisite about half its width from the rest of the defect, were left out. Each relaxed hop was traced from end to end, in steps that move no atom by more than about 1 Å, so a short one may have no points but its ends and its top. No frequencies were calculated. Each energy is a single point on 24 k-points, with a search for lower electronic states, extrapolated from a smearing of 0.15 eV. There the program solves a few k-points and interpolates to the rest, and the search's trials take a coarser mesh. The other methods are such single points on r²SCAN's deciding structures, on 24 k-points, scaled to their own volume of WSi2: PBEsol (330 eV, lengths × 0.9988) and RPBE (330 eV, lengths × 1.011). Lengths, charges and moments are r²SCAN's. A route is a chain of hops that carries Ag on without end, at least partly along the named direction, and its migration barrier is its highest point over that defect's lowest form. A guest and its vacancy or extra atom travel together, within about half the cell's width, so routes on which they part are left out. Of the host's atoms only Si was sent from site to site, so forms and routes with antisites weren't sought, though any that turned up count. They could raise or lower the barrier. Each migration barrier counts from the lowest state in its own cell, so where the boundary binds the mover it can have a higher one than the crystal and still carry more.", "known_errors": "In random cases without a gap, a second search, twice as hard and on another potential, changed the easiest direction's value by 0.03 eV on average (2% of the mean value), and by over 0.1 eV in 4 of 32, and the other direction's by 0.02 eV on average (1% of the mean value), and by over 0.1 eV in 3 of 32. In tests, mostly of metals' grain boundaries, a new search in a cell of about twice the area changed the easiest direction's value by 0.15 eV on average (8% of the mean value), and by over 0.1 eV in 7 of 12, and the other direction's by 0.13 eV on average (6% of the mean value), and by over 0.1 eV in 3 of 11. One ordered boundary or interface at 0 K isn't a real one, which is more disordered and has many routes. In MoSi2 and WSi2 a defect's energy can converge slowly with the cell's size. So a weak binding's sign may differ at a lower coverage. For Si sites at this twin the two cells' errors mostly cancel, so the perfect crystal's usual cell is kept. ", "lab_check": "Too few measurements could be compared to pass or fail our migration barriers in conducting compounds. The mean error of r²SCAN was 1.56 eV for 3 loosely measured activation energies of guests in films of TiN (205% of their size, with all of ours too high). Such measurements disagree widely, and a film may have open gaps between its grains.", "clean_boundary": {"method": "r²SCAN", "crystal": "C11b", "disorientation_deg": 60.27, "energy_J_m2": 1.663, "excess_volume_A": 0.39, "work_of_separation_J_m2": 3.43, "roomiest_hole_radius_A": 2.3, "roomiest_hole_radius_in_the_bulk_A": 1.74, "repeat_in_coincidence_cells": 1, "found_by": "A search of 8,055 trials on interatomic potentials, ranked by the learned PET-MAD, varied the grains' slide, the boundary's number of atoms and its repeat, at the crystal's composition. r²SCAN relaxed the lowest candidates, and this is the lowest of those that ended soundly, or the simplest that ties with it. Another form lies within 3% of its energy."}, "doubts": ["Some of these results are doubtful; see the notes after them."], "in_the_perfect_crystal": [{"defect": "Ag in place of Si, with one Si vacancy", "searched": {"PET-MAD": {"starts": 42, "forms": 13, "paths": 26}, "r²SCAN": {"forms": 3, "paths": 2, "further_tops_looked_at": 1}}, "forms": [{"form": "A", "Ag": {"neighbours_A": {"Si": [2.53, 2.53, 2.66, 2.69, 2.99, 2.99], "W": [2.66, 2.67, 2.77, 2.77, 2.89]}, "next_atom_beyond_those_A": 3.31, "Voronoi_volume_A3": 15.6, "from_the_nearest_Si_site_A": 0.22, "Bader_charge_e": -0.32}, "emptiest_Si_site_before_it_was_emptied": {"neighbours_A": {"Si": [2.58, 2.63, 2.63, 2.63, 2.63, 3.21, 3.21, 3.21, 3.21], "W": [2.61, 2.61, 2.61, 2.61, 2.61]}, "next_atom_beyond_those_A": 4.12, "Voronoi_volume_A3": 13.4}, "nearest_atom_to_that_site_now_A": 2.41, "Ag_to_that_A": 2.41, "over_the_lowest_form_eV": {"r²SCAN": 0.0}}, {"form": "B", "Ag": {"neighbours_A": {"Si": [2.54, 2.55, 2.56, 2.63, 2.63], "W": [2.7, 2.71, 2.71, 2.77, 2.77]}, "next_atom_beyond_those_A": 3.18, "Voronoi_volume_A3": 14.1, "from_the_nearest_Si_site_A": 0.09, "Bader_charge_e": -0.46}, "emptiest_Si_site_before_it_was_emptied": {"neighbours_A": {"Si": [2.58, 2.63, 2.63, 2.63, 2.63, 3.21, 3.21, 3.21, 3.21], "W": [2.61, 2.61, 2.61, 2.61, 2.61]}, "next_atom_beyond_those_A": 4.12, "Voronoi_volume_A3": 13.4}, "nearest_atom_to_that_site_now_A": 2.44, "Ag_to_that_A": 3.13, "over_the_lowest_form_eV": {"r²SCAN": 0.5}}], "main_hops": [{"hop": 1, "between_forms": ["A", "A"], "atoms_that_move_A": [["Ag", 2.2]], "Ag_at_the_top": {"neighbours_A": {"W": [2.53, 2.53], "Si": [2.6, 2.6, 2.6, 2.6]}, "next_atom_beyond_those_A": 3.2, "Voronoi_volume_A3": 17.1, "Bader_charge_e": -0.21}, "top_over_its_two_ends_eV": {"r²SCAN": [0.3, 0.3]}, "top_over_the_lowest_form_eV": {"r²SCAN": 0.3}}, {"hop": 2, "between_forms": ["A", "B"], "atoms_that_move_A": [["Si", 2.39]], "Si_at_the_top": {"neighbours_A": {"W": [2.37, 2.42], "Ag": [2.53], "Si": [2.53, 2.63, 2.7]}, "next_atom_beyond_those_A": 3.01, "Voronoi_volume_A3": 16.5, "Bader_charge_e": 0.14}, "top_over_its_two_ends_eV": {"r²SCAN": [0.82, 0.32]}, "top_over_the_lowest_form_eV": {"r²SCAN": 0.82}}], "lowest_route_in_any_direction": {"hops_in_a_repeat": 10, "repeat_A": 4.54, "highest_hop": 2}}], "at_the_boundary": [{"defect": "Ag in place of Si, with one Si vacancy", "searched": {"PET-MAD": {"starts": 96, "forms": 81, "paths": 222}, "r²SCAN": {"forms": 19, "paths": 14, "further_tops_looked_at": 21}}, "forms": [{"form": "A", "Ag": {"height_A": 0.0, "neighbours_A": {"W": [2.71, 2.71, 3.1, 3.1, 3.22, 3.22], "Si": [2.85, 2.85, 2.85, 2.85, 3.36, 3.36]}, "next_atom_beyond_those_A": 3.63, "Voronoi_volume_A3": 19.4, "from_the_nearest_Si_site_A": 1.12}, "emptiest_Si_site_before_it_was_emptied": {"height_A": 1.12, "neighbours_A": {"Si": [2.24, 2.44, 2.61, 2.61, 3.0, 3.0], "W": [2.46, 2.56, 2.73, 2.73]}, "next_atom_beyond_those_A": 3.58, "Voronoi_volume_A3": 14.0}, "nearest_atom_to_that_site_now_A": 1.12, "Ag_to_that_A": 1.12, "over_the_lowest_form_eV": {"r²SCAN": 0.0}}, {"form": "B", "Ag": {"height_A": 0.0, "neighbours_A": {"W": [2.73, 2.73, 3.02, 3.02, 3.22, 3.22], "Si": [2.79, 2.79, 2.79, 2.79, 3.34, 3.36, 3.36]}, "next_atom_beyond_those_A": 3.65, "Voronoi_volume_A3": 18.5, "from_the_nearest_Si_site_A": 1.12, "Bader_charge_e": -0.24}, "emptiest_Si_site_before_it_was_emptied": {"height_A": 1.12, "neighbours_A": {"Si": [2.24, 2.44, 2.61, 2.61, 3.0, 3.0], "W": [2.46, 2.56, 2.73, 2.73]}, "next_atom_beyond_those_A": 3.58, "Voronoi_volume_A3": 14.0}, "nearest_atom_to_that_site_now_A": 1.61, "Ag_to_that_A": 4.61, "host_atoms_well_off_their_sites": 2, "over_the_lowest_form_eV": {"r²SCAN": 0.01}}, {"form": "C", "Ag": {"height_A": 0.0, "neighbours_A": {"Si": [2.63, 2.63, 2.73, 2.73], "W": [2.76, 2.82, 2.82, 2.85]}, "next_atom_beyond_those_A": 3.46, "Voronoi_volume_A3": 18.4, "from_the_nearest_Si_site_A": 1.28}, "emptiest_Si_site_before_it_was_emptied": {"height_A": 1.12, "neighbours_A": {"Si": [2.24, 2.44, 2.61, 2.61, 3.0, 3.0], "W": [2.46, 2.56, 2.73, 2.73]}, "next_atom_beyond_those_A": 3.58, "Voronoi_volume_A3": 14.0}, "nearest_atom_to_that_site_now_A": 1.52, "Ag_to_that_A": 4.71, "host_atoms_well_off_their_sites": 2, "over_the_lowest_form_eV": {"r²SCAN": 0.56}}, {"form": "D", "Ag": {"height_A": 1.09, "neighbours_A": {"Si": [2.24, 2.45, 2.61, 2.61, 2.96, 2.96], "W": [2.63, 2.67, 2.81, 2.81]}, "next_atom_beyond_those_A": 3.5, "Voronoi_volume_A3": 14.8, "from_the_nearest_Si_site_A": 0.07, "Bader_charge_e": -0.63}, "emptiest_Si_site_before_it_was_emptied": {"height_A": 1.12, "neighbours_A": {"Si": [2.24, 2.44, 2.61, 2.61, 3.0, 3.0], "W": [2.46, 2.56, 2.73, 2.73]}, "next_atom_beyond_those_A": 3.58, "Voronoi_volume_A3": 14.0}, "nearest_atom_to_that_site_now_A": 1.77, "Ag_to_that_A": 4.54, "over_the_lowest_form_eV": {"r²SCAN": 1.54}}, {"form": "E", "Ag": {"height_A": 1.37, "neighbours_A": {"Si": [2.67, 2.67, 2.71, 2.82], "W": [2.7, 2.71, 2.71, 2.88, 2.88]}, "next_atom_beyond_those_A": 3.41, "Voronoi_volume_A3": 17.8, "from_the_nearest_Si_site_A": 0.11, "Bader_charge_e": -0.45}, "emptiest_Si_site_before_it_was_emptied": {"height_A": 2.76, "neighbours_A": {"W": [2.6, 2.6, 2.61, 2.63, 2.76], "Si": [2.6, 2.65, 2.65, 2.66, 2.74, 3.0, 3.0, 3.23, 3.23]}, "next_atom_beyond_those_A": 4.11, "Voronoi_volume_A3": 13.7}, "nearest_atom_to_that_site_now_A": 2.5, "Ag_to_that_A": 2.5, "over_the_lowest_form_eV": {"r²SCAN": 1.89}}, {"form": "F", "Ag": {"height_A": 2.54, "neighbours_A": {"W": [2.68, 2.68, 2.76, 2.79, 2.89], "Si": [2.76, 2.76, 2.77, 2.82, 2.82, 2.83, 3.32, 3.32]}, "next_atom_beyond_those_A": 4.1, "Voronoi_volume_A3": 16.8, "from_the_nearest_Si_site_A": 0.26, "Bader_charge_e": -0.39}, "emptiest_Si_site_before_it_was_emptied": {"height_A": 1.34, "neighbours_A": {"W": [2.59, 2.64, 2.64, 2.66, 2.76], "Si": [2.6, 2.61, 2.61, 2.68, 2.74]}, "next_atom_beyond_those_A": 3.4, "Voronoi_volume_A3": 14.6}, "nearest_atom_to_that_site_now_A": 2.37, "Ag_to_that_A": 2.37, "over_the_lowest_form_eV": {"r²SCAN": 2.28}}], "main_hops": [{"hop": 1, "between_forms": ["D", "C"], "atoms_that_move_A": [["Si", 2.47], ["Si", 2.19], ["Ag", 1.22], ["Si", 1.11]], "Ag_at_the_top": {"height_A": 0.91, "neighbours_A": {"Si": [2.31, 2.57, 2.58, 2.61, 3.04], "W": [2.66, 2.69, 2.76, 2.82]}, "next_atom_beyond_those_A": 3.13, "Voronoi_volume_A3": 15.6, "Bader_charge_e": -0.52}, "top": "A saddle that converged only to 0.19 eV/Å.", "top_over_its_two_ends_eV": {"r²SCAN": [0.71, 1.68]}, "top_over_the_lowest_form_eV": {"r²SCAN": 2.24}}, {"hop": 2, "between_forms": ["one that isn't listed", "one that isn't listed"], "atoms_that_move_A": [["Si", 1.74], ["Si", 1.54]], "Si_at_the_top": {"height_A": 0.55, "neighbours_A": {"Si": [2.16, 2.26], "W": [2.35]}, "next_atom_beyond_those_A": 2.63, "Voronoi_volume_A3": 15.0}, "top_over_the_lowest_form_eV": {"r²SCAN": 3.05}}, {"hop": 3, "between_forms": ["one that isn't listed", "one that isn't listed"], "atoms_that_move_A": [["Si", 3.45], ["Si", 1.16]], "Si_at_the_top": {"height_A": 0.51, "neighbours_A": {"Si": [2.16], "W": [2.29, 2.44, 2.55]}, "next_atom_beyond_those_A": 2.83, "Voronoi_volume_A3": 15.6}, "top_over_the_lowest_form_eV": {"r²SCAN": 3.09}}, {"hop": 4, "between_forms": ["E", "F"], "atoms_that_move_A": [["Ag", 2.26]], "Ag_at_the_top": {"height_A": 1.95, "neighbours_A": {"W": [2.54, 2.54, 2.55, 2.71], "Si": [3.0, 3.0]}, "next_atom_beyond_those_A": 3.4, "Voronoi_volume_A3": 19.6, "Bader_charge_e": -0.38}, "top_over_its_two_ends_eV": {"r²SCAN": [1.24, 0.85]}, "top_over_the_lowest_form_eV": {"r²SCAN": 3.13}}], "lowest_route_along_[1-10]": {"highest_hop": 1, "migration_barrier_eV": {"r²SCAN": 2.24, "PBEsol": 2.18, "RPBE": 2.1}}, "lowest_route_along_[11-1]": {"hops_in_a_repeat": 11, "repeat_A": {"[1-10]": 0.0, "[11-1]": 4.51}, "highest_hop": 4, "migration_barrier_eV": {"r²SCAN": 3.13, "PBEsol": 3.43, "RPBE": 3.04}}}], "result": {"along [1-10]": {"migration_barrier_eV": {"r²SCAN": 2.24, "PBEsol": 2.18, "RPBE": 2.1}}, "along [11-1]": {"migration_barrier_eV": {"r²SCAN": 3.13, "PBEsol": 3.43, "RPBE": 3.04}}, "segregation_energy_eV_negative_if_bound": {"r²SCAN": -2.46, "PBEsol": -2.56, "RPBE": -2.32}, "easiest_top_over_the_lowest_state_in_the_perfect_crystal_eV": {"r²SCAN": -0.21, "PBEsol": -0.38, "RPBE": -0.22}, "easiest_direction_less_the_perfect_crystal_eV": {"r²SCAN": 1.42, "PBEsol": 1.44, "RPBE": 1.38}, "with_the_segregation_energy_counted": {"about": "That difference plus the segregation energy is the change in the activation energy of the flux that this defect carries, while it's dilute and in equilibrium with the perfect crystal. A strongly bound one soon fills its sites, and then gains less. Another defect may carry more."}, "log10_rates": {"about": "The common logarithm of (kT/h) exp(−E/kT), per second, with that migration barrier as E. The prefactor is assumed, and entropies and correlation are left out, so it may be off by a few powers of ten. It's for a defect that is already there.", "at_100_C": {"easiest direction": {"r²SCAN": -17.4, "PBEsol": -16.6, "RPBE": -15.5, "spread": 1.9}}, "at_400_C": {"easiest direction": {"r²SCAN": -3.6, "PBEsol": -3.2, "RPBE": -2.6, "spread": 1.0}}}}, "structures": {"of": "Ag in place of Si, with one Si vacancy, at the boundary, relaxed in r²SCAN", "cell_A": [[9.0838, 0.0, 0.0], [4.5419, 9.0292, 0.0], [0.0, 0.0, 28.2656]], "boundary_at_z_A": 14.13, "symbols": "W W W W Si Si Si Si Si Si Si Si Si Si Si Si Si Si Si Si W W W W W W W W W W W W W W W W W W W W W W W W W W W W W W W W W W W W W W W W W W W W W W W W W W W W Si Si Si Si Si Si Si Si Si Si Si Si Si Si Si Si Si Si Si Si Si Si Si Si Si Si Si Si Si Si Si Si Si Si Si Si Si Si Si Si Si Si Si Si Si Si Si Si Si Si Si Si Si Si Si Si Si Si Si Si Si Si Si Si Si Si Si Si Si Si Si Si Si Si Si Si Si Si Si Si Si Si Si Si Si Si Si Si Si Si Si Si Si Si Ag", "lowest_form_A": [[1.14, 0.5, 0.0], [5.68, 0.5, 0.0], [5.68, 5.01, 0.0], [10.22, 5.01, 0.0], [3.41, 3.99, 1.12], [1.14, 2.72, 1.34], [1.14, 2.72, 26.92], [3.41, 3.99, 27.15], [7.95, 3.99, 1.12], [5.68, 2.72, 1.34], [5.68, 2.72, 26.92], [7.95, 3.99, 27.15], [7.95, 8.51, 1.12], [5.68, 7.23, 1.34], [5.68, 7.23, 26.92], [7.95, 8.51, 27.15], [12.49, 8.51, 1.12], [10.22, 7.23, 1.34], [10.22, 7.23, 26.92], [12.49, 8.51, 27.15], [3.41, 1.68, 2.22], [1.14, 2.81, 4.11], [3.41, 3.94, 6.12], [1.13, 0.56, 8.07], [3.41, 1.69, 10.05], [1.13, 2.84, 11.95], [3.38, 3.97, 14.13], [1.13, 2.84, 16.32], [3.41, 1.69, 18.22], [1.13, 0.56, 20.19], [3.41, 3.94, 22.15], [1.14, 2.81, 24.15], [3.41, 1.68, 26.05], [7.95, 1.68, 2.22], [5.68, 2.81, 4.11], [7.95, 3.94, 6.12], [5.68, 0.56, 8.04], [7.94, 1.69, 10.05], [5.68, 2.82, 11.92], [7.97, 3.97, 14.13], [5.68, 2.82, 16.35], [7.94, 1.69, 18.22], [5.68, 0.56, 20.22], [7.95, 3.94, 22.15], [5.68, 2.81, 24.16], [7.95, 1.68, 26.05], [7.95, 6.19, 2.22], [5.68, 7.32, 4.11], [7.95, 8.46, 6.12], [5.68, 5.08, 8.05], [7.95, 6.21, 10.04], [5.68, 7.3, 11.96], [8.18, 8.46, 14.13], [5.68, 7.3, 16.31], [7.95, 6.21, 18.22], [5.68, 5.08, 20.22], [7.95, 8.46, 22.14], [5.68, 7.32, 24.15], [7.95, 6.19, 26.05], [12.49, 6.19, 2.22], [10.22, 7.32, 4.11], [12.49, 8.46, 6.12], [10.22, 5.08, 8.04], [12.49, 6.21, 10.04], [10.22, 7.32, 11.93], [12.26, 8.46, 14.13], [10.22, 7.32, 16.34], [12.49, 6.21, 18.22], [10.22, 5.08, 20.22], [12.49, 8.46, 22.14], [10.22, 7.32, 24.16], [12.49, 6.19, 26.05], [1.14, 0.54, 2.78], [3.41, 3.94, 3.57], [3.4, 1.68, 4.78], [1.14, 0.55, 5.46], [1.14, 2.82, 6.75], [3.4, 1.68, 7.44], [3.4, 3.96, 8.74], [1.13, 2.8, 9.41], [1.13, 0.57, 10.78], [3.41, 3.95, 11.41], [3.34, 1.72, 12.82], [3.34, 1.72, 15.45], [3.41, 3.95, 16.86], [1.13, 0.57, 17.49], [1.13, 2.8, 18.85], [3.4, 3.96, 19.52], [3.4, 1.68, 20.82], [1.14, 2.82, 21.52], [1.14, 0.55, 22.81], [3.4, 1.68, 23.49], [3.41, 3.94, 24.7], [1.14, 0.54, 25.49], [5.68, 0.54, 2.78], [7.95, 3.94, 3.57], [7.95, 1.68, 4.78], [5.68, 0.55, 5.44], [5.68, 2.82, 6.74], [7.95, 1.68, 7.44], [7.95, 3.96, 8.74], [5.68, 2.82, 9.4], [5.68, 0.55, 10.6], [7.94, 3.95, 11.41], [8.01, 1.72, 12.82], [5.68, 0.5, 13.01], [5.67, 0.5, 15.26], [8.01, 1.72, 15.45], [7.94, 3.95, 16.86], [5.68, 0.55, 17.66], [5.68, 2.82, 18.87], [7.95, 3.96, 19.52], [7.95, 1.68, 20.82], [5.68, 2.82, 21.52], [5.68, 0.55, 22.82], [7.95, 1.68, 23.49], [7.95, 3.94, 24.7], [5.68, 0.54, 25.49], [5.68, 5.06, 2.78], [7.95, 8.46, 3.57], [7.95, 6.2, 4.78], [5.68, 5.06, 5.44], [5.68, 7.34, 6.75], [7.95, 6.2, 7.44], [7.94, 8.48, 8.76], [5.68, 7.35, 9.42], [5.68, 5.1, 10.62], [7.91, 8.49, 11.46], [7.95, 6.28, 12.81], [5.68, 5.01, 13.02], [5.68, 5.01, 15.25], [7.95, 6.28, 15.46], [7.91, 8.49, 16.81], [5.68, 5.1, 17.65], [5.68, 7.35, 18.84], [7.94, 8.48, 19.5], [7.95, 6.2, 20.83], [5.68, 7.34, 21.51], [5.68, 5.06, 22.82], [7.95, 6.2, 23.49], [7.95, 8.46, 24.7], [5.68, 5.06, 25.49], [10.22, 5.06, 2.78], [12.49, 8.46, 3.57], [12.49, 6.2, 4.78], [10.22, 5.06, 5.44], [10.22, 7.34, 6.74], [12.49, 6.2, 7.44], [12.5, 8.48, 8.76], [10.22, 7.33, 9.39], [10.22, 5.06, 10.6], [12.52, 8.49, 11.46], [12.48, 6.28, 12.81], [10.22, 5.02, 13.02], [10.22, 5.02, 15.25], [12.48, 6.28, 15.46], [12.52, 8.49, 16.81], [10.22, 5.05, 17.66], [10.22, 7.33, 18.88], [12.5, 8.48, 19.5], [12.49, 6.2, 20.83], [10.22, 7.34, 21.52], [10.22, 5.06, 22.82], [12.49, 6.2, 23.49], [12.49, 8.46, 24.7], [10.22, 5.06, 25.49], [1.13, 0.47, 14.13]], "top_of_the_easiest_route_A": [[1.14, 0.5, 0.0], [5.68, 0.5, 0.0], [5.68, 5.01, 0.0], [10.22, 5.01, 0.0], [3.41, 3.99, 1.12], [1.14, 2.72, 1.34], [1.14, 2.72, 26.92], [3.41, 3.99, 27.15], [7.95, 3.99, 1.12], [5.68, 2.72, 1.34], [5.68, 2.72, 26.92], [7.95, 3.99, 27.15], [7.95, 8.51, 1.12], [5.68, 7.23, 1.34], [5.68, 7.23, 26.92], [7.95, 8.51, 27.15], [12.49, 8.51, 1.12], [10.22, 7.23, 1.34], [10.22, 7.23, 26.92], [12.49, 8.51, 27.15], [3.4, 1.68, 2.21], [1.13, 2.81, 4.1], [3.4, 3.95, 6.11], [1.13, 0.56, 8.04], [3.4, 1.69, 10.02], [1.13, 2.9, 11.84], [3.45, 3.94, 14.14], [1.1, 2.82, 16.39], [3.41, 1.68, 18.28], [1.14, 0.55, 20.24], [3.41, 3.94, 22.16], [1.14, 2.8, 24.17], [3.41, 1.68, 26.06], [7.95, 1.68, 2.21], [5.68, 2.81, 4.1], [7.94, 3.95, 6.11], [5.67, 0.56, 8.06], [7.94, 1.7, 10.03], [5.66, 2.85, 11.9], [7.92, 3.94, 14.14], [5.72, 2.86, 16.36], [7.95, 1.68, 18.25], [5.69, 0.55, 20.21], [7.95, 3.94, 22.16], [5.68, 2.8, 24.16], [7.95, 1.68, 26.06], [7.95, 6.19, 2.21], [5.68, 7.32, 4.1], [7.94, 8.46, 6.11], [5.67, 5.08, 8.02], [7.94, 6.21, 10.02], [5.66, 7.24, 11.88], [7.95, 8.36, 14.15], [5.69, 7.31, 16.35], [7.96, 6.2, 18.24], [5.68, 5.07, 20.24], [7.95, 8.45, 22.16], [5.68, 7.32, 24.17], [7.95, 6.19, 26.05], [12.49, 6.19, 2.21], [10.22, 7.32, 4.1], [12.49, 8.46, 6.11], [10.21, 5.08, 8.02], [12.48, 6.21, 10.02], [10.21, 7.31, 11.98], [12.53, 8.36, 14.16], [10.24, 7.29, 16.3], [12.5, 6.19, 18.23], [10.22, 5.07, 20.24], [12.49, 8.45, 22.15], [10.22, 7.32, 24.16], [12.49, 6.19, 26.05], [1.13, 0.54, 2.77], [3.4, 3.94, 3.56], [3.4, 1.69, 4.77], [1.13, 0.55, 5.44], [1.13, 2.82, 6.73], [3.4, 1.68, 7.42], [3.4, 3.96, 8.73], [1.13, 2.82, 9.36], [1.12, 0.56, 10.65], [3.39, 3.97, 11.37], [3.34, 1.74, 12.65], [1.71, 0.62, 15.44], [4.07, 1.63, 14.99], [3.4, 3.87, 16.86], [1.09, 0.54, 17.7], [1.14, 2.82, 18.9], [3.41, 3.95, 19.53], [3.41, 1.68, 20.83], [1.14, 2.82, 21.54], [1.14, 0.54, 22.84], [3.41, 1.68, 23.5], [3.41, 3.94, 24.7], [1.14, 0.54, 25.5], [5.68, 0.54, 2.77], [7.94, 3.94, 3.56], [7.94, 1.69, 4.77], [5.67, 0.55, 5.45], [5.67, 2.82, 6.74], [7.94, 1.68, 7.43], [7.94, 3.96, 8.73], [5.67, 2.8, 9.39], [5.68, 0.56, 10.78], [7.93, 3.94, 11.39], [7.82, 1.69, 12.82], [5.72, -0.12, 14.14], [7.92, 1.68, 15.46], [7.97, 3.94, 16.89], [5.68, 0.57, 17.48], [5.67, 2.8, 18.88], [7.95, 3.95, 19.54], [7.95, 1.67, 20.84], [5.68, 2.81, 21.53], [5.68, 0.54, 22.82], [7.95, 1.68, 23.5], [7.95, 3.94, 24.71], [5.68, 0.54, 25.49], [5.68, 5.06, 2.77], [7.95, 8.46, 3.56], [7.94, 6.2, 4.77], [5.67, 5.06, 5.43], [5.67, 7.34, 6.73], [7.94, 6.21, 7.42], [7.95, 8.48, 8.76], [5.67, 7.33, 9.38], [5.67, 5.05, 10.59], [7.93, 8.46, 11.46], [7.92, 6.23, 12.77], [5.67, 5.0, 13.01], [5.7, 5.01, 15.25], [7.96, 6.22, 15.48], [8.02, 8.44, 16.89], [5.68, 5.06, 17.67], [5.68, 7.32, 18.89], [7.96, 8.46, 19.54], [7.95, 6.19, 20.84], [5.68, 7.33, 21.54], [5.68, 5.06, 22.83], [7.95, 6.2, 23.5], [7.95, 8.46, 24.7], [5.68, 5.05, 25.5], [10.22, 5.06, 2.77], [12.49, 8.46, 3.56], [12.49, 6.2, 4.77], [10.22, 5.07, 5.43], [10.22, 7.34, 6.74], [12.48, 6.21, 7.42], [12.48, 8.48, 8.76], [10.21, 7.36, 9.41], [10.21, 5.1, 10.6], [12.5, 8.48, 11.48], [12.5, 6.24, 12.78], [10.2, 5.02, 13.01], [10.24, 4.96, 15.25], [12.52, 6.23, 15.49], [12.5, 8.48, 16.8], [10.23, 5.08, 17.66], [10.23, 7.34, 18.85], [12.49, 8.46, 19.51], [12.49, 6.19, 20.84], [10.22, 7.33, 21.52], [10.22, 5.06, 22.83], [12.49, 6.19, 23.5], [12.49, 8.46, 24.7], [10.22, 5.05, 25.5], [1.08, 0.62, 13.22]]}, "notes_on_the_results": {"doubts": ["For Ag in place of Si, with one Si vacancy, at the boundary: its highest hop along [1-10] moves 4 atoms at once, by 7.0 Å in all, in a cell only 9.1 Å wide, so its barrier may depend on that width."]}, "run_times": ["search for forms and paths on the learned potential PET-MAD (167 atoms): 2,764 s on 16 vCPUs (AMD EPYC).", "r²SCAN relaxations of forms, paths and saddles in the DFT code, 11 runs (167 atoms): 13 to 191 s each on one H100.", "force constants on the learned potential PET-MAD, from which DFT's optimiser starts, 9 runs (167 atoms): 36 to 255 s each on 8 vCPUs (AMD EPYC, Intel Xeon).", "search for forms and paths on the learned potential PET-MAD, 11 runs (80 to 167 atoms): 2 to 1,135 s each on 8 vCPUs (AMD EPYC, Intel Xeon).", "r²SCAN single point, with a search for lower electronic states, in the DFT code, 11 runs (167 to 168 atoms): 39 to 65 s each on one H100.", "PBEsol stresses of the perfect crystal, for its lattice, in the DFT code (3 atoms): 22 s on 16 vCPUs (AMD EPYC).", "PBEsol single point, with a search for lower electronic states, in the DFT code, 5 runs (167 atoms): 20 to 25 s each on one H100.", "RPBE stresses of the perfect crystal, for its lattice, in the DFT code (3 atoms): 25 s on 16 vCPUs (AMD EPYC).", "RPBE single point, with a search for lower electronic states, in the DFT code, 5 runs (167 atoms): 23 to 33 s each on one H100.", "PBEsol single point, with a search for lower electronic states, in the DFT code (168 atoms): 23 s on one H200.", "RPBE single point, with a search for lower electronic states, in the DFT code (168 atoms): 29 s on one H200.", "r²SCAN relaxations of forms, paths and saddles in the DFT code, 3 runs (80 atoms): 227 to 490 s each on 8 vCPUs (AMD EPYC 9755).", "r²SCAN single point, with a search for lower electronic states, in the DFT code, 5 runs (80 to 81 atoms): 241 to 395 s each on 8 vCPUs (AMD EPYC, AMD EPYC 9755).", "PBEsol single point, with a search for lower electronic states, in the DFT code, 3 runs (80 to 81 atoms): 87 to 137 s each on 8 vCPUs (AMD EPYC, AMD EPYC 9755).", "RPBE single point, with a search for lower electronic states, in the DFT code, 3 runs (80 to 81 atoms): 119 to 137 s each on 8 vCPUs (AMD EPYC, AMD EPYC 9755)."]}